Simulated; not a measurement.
{"property": "how strain changes a point defect's energies", "host": "4H-SiC", "formula": "SiC", "defect": "vanadium on a site of Si paired with an interstitial H", "symbol": "V_Si–H_i", "method": "Plane-wave PAW DFT, in a supercell of 400 sites with one k-point at Γ, Gaussian smearing of 0.01 eV and no symmetry, at 0 K and without vibrations, dispersion or spin–orbit coupling. Each charge starts from its own lowest site, structure and spin, which a search of many sites, rebonded shapes and random moves had found in r²SCAN and HSE06, without strain and with an older build. HSE06 relaxed the atoms to 0.005 eV/Å without strain, and to 0.01 at each strain of the series. DD-r²SCAN and r²SCAN each moved the atoms again, without strain. Each method has its own lattice and elastic constants, and its cutoff's middle is 510 eV in HSE06, 570 eV in DD-r²SCAN and 570 eV in r²SCAN. DD-r²SCAN is a dielectric-dependent global hybrid on r²SCAN, whose 15.1% of exact exchange is the inverse of r²SCAN's optical permittivity. G₀W₀ gives only the slope of the host's gap, on r²SCAN's orbitals and lattice and among 6×6×2 k-points. Each relaxed cell was searched for lower electronic states, with an open shell's net spin held. A strained one starts from the unstrained structure and magnetic order, so another form may come lower under strain. Dipoles come from the stress less the perfect supercell's, averaged over the defect's own symmetry. Charged formation energies have Kumagai and Oba's correction, with r²SCAN's static permittivity and its slope in the strain. Their dipoles take the band edge's own slope, in place of the program's estimated offset.", "known_error": "Against measurements, and as a share of their mean size, HSE06 missed the volumes of 12 dopants in Si, Ge, GaAs and diamond by 20% on average, the pressure shifts of 16 levels in Si, Ge, GaAs and InP by 19%, and the traceless dipoles of 6 defects in Si and diamond by 26%, with every clear sign right. Most of those levels' shifts are largely the band's own. No other host was checked, and so no oxide or nitride.", "definitions": "Strain and stress are positive in tension. The conventional cell's a lies along x and its b in the plane of x and y, and tensors are listed as xx, yy, zz, yz, xz and xy. The elastic dipole is minus the formation energy's slope in the strain, with the atoms' chemical potentials fixed. The relaxation volume is that energy's slope in the pressure, where 1 Å³ is 6.24 meV/GPa. It's the crystal's change of volume at a fixed number of sites. An atom's listed neighbours are only its nearest, and may leave out bonds that are over about a tenth longer. A charged defect's values depend on where its electrons go, and have the Fermi level tied to the valence band's top unless they name the conduction band. Where a strain splits either edge, dipoles and slopes take its mean, while the series takes the highest valence state and the lowest conduction one. Under biaxial strain the crystal is a film on the named plane with a free face, and under uniaxial stress a bar along the named direction with free sides, both by linear elasticity. Slopes are for the printed orientation under each equivalent plane or direction. The series takes at each sign the one that lowers the energy most, as if the defect could turn. Each charge is oriented and turned by itself, so the difference of two charges' printed slopes needn't be a level's. The values hold only for the printed form and its copies under the host's symmetry. Any form on an unlike site or along an unlike bond (basal instead of along c, or the reverse) wasn't strained, though it can lie close in energy and have slopes of the other sign.", "notes": ["By the search it can also take the charge -2 and -1, at which it wasn't strained."], "host_crystal": {"space_group": "P6_3mc", "a_b_c_Å": {"HSE06": [3.073, 3.073, 10.056], "DD-r²SCAN": [3.069, 3.069, 10.048], "r²SCAN": [3.078, 3.078, 10.077]}, "volume_per_atom_Å3": {"HSE06": 10.28, "DD-r²SCAN": 10.25, "r²SCAN": 10.33}, "bulk_modulus_GPa": {"HSE06": 232, "DD-r²SCAN": 235, "r²SCAN": 227}, "elastic_constants_in_HSE06_GPa": {"C11": 528, "C12": 115, "C13": 57, "C33": 577, "C44": 171, "C66": 207}, "band_gap_eV": {"HSE06": 3.15, "DD-r²SCAN": 3.51, "r²SCAN": 2.61}, "gap_under_pressure_meV_per_GPa": {"HSE06": 2.3, "DD-r²SCAN": 3.0, "r²SCAN": 2.3, "G₀W₀": 4.4}, "dipole_to_add_per_unit_charge_for_the_conduction_band_in_HSE06_eV": [-2.6, -2.6, 6.8, 0.0, 0.0, 0.0]}, "states": [{"charge": 2, "net_spin_μB": 0, "structure_in_HSE06": {"point_group_within_0.1_Å": "3m", "in_words": "One V lies between the sites, with 3 C at 1.88 Å, 1 H at 1.93 Å, 1 C at 2.04 Å and 3 Si at 2.51 Å. One H lies between the sites, with 1 C at 1.09 Å. A site of Si, which in the perfect crystal has 4 neighbours at a mean 1.88 Å, is empty, with 4 C at 1.97 to 2.06 Å from its middle.", "nearest_atoms_Å": ["V 0.00 0.00 -0.96", "H 0.00 0.00 0.97", "C 0.00 0.00 2.06", "C 0.00 -1.85 -0.67", "C 1.61 0.93 -0.67", "C -1.61 0.93 -0.67", "C 0.00 0.00 -3.00", "Si 0.00 -1.92 -2.59", "Si 1.66 0.96 -2.59", "Si -1.66 0.96 -2.59"]}, "Bader_charges_and_volumes_in_HSE06": "V +1.63 e and 8.0 Å³; H -0.12 e and 3.8 Å³; the perfect host's C -2.87 e and 16.3 Å³; the perfect host's Si +2.87 e and 4.3 Å³", "elastic_dipole_eV": {"HSE06": [12.9, 12.9, 2.7, 0.0, 0.0, 0.0], "DD-r²SCAN": [13.2, 13.2, 2.7, 0.0, 0.0, 0.0], "r²SCAN": [13.7, 13.7, 2.6, 0.0, 0.0, 0.0]}, "relaxation_volume_Å3": {"HSE06": 6.5, "DD-r²SCAN": 6.6, "r²SCAN": 7.0}, "relaxation_volume_with_the_Fermi_level_at_the_conduction_band_Å3": {"HSE06": 7.3, "DD-r²SCAN": 7.6, "r²SCAN": 7.7}, "slopes_of_the_formation_energy": {"meV_per_%_of_biaxial_strain": {"(0 0 1)": {"HSE06": -253, "DD-r²SCAN": -260, "r²SCAN": -269}}, "meV_per_%_of_strain_under_uniaxial_stress": {"[1 0 0], [1 1 0], [0 1 0]": {"HSE06": -100, "DD-r²SCAN": -104, "r²SCAN": -108}}}}, {"charge": 1, "net_spin_μB": 1, "structure_in_HSE06": {"point_group_within_0.04_Å": "m", "in_words": "One V has 1 H at 1.85 Å, 3 C at 1.89 to 1.98 Å, 1 C at 2.19 Å and 3 Si at 2.56 to 2.62 Å, and lies 0.81 Å from a site of Si, which in the perfect crystal has 4 neighbours at a mean 1.88 Å. One H lies between the sites, with 1 C at 1.09 Å. The largest moments, in μB, are 0.89 on V.", "nearest_atoms_Å": ["V -0.18 -0.11 -0.90", "H 0.18 0.11 0.90", "C -0.10 -0.05 1.94", "C -0.12 -2.00 -0.76", "C -1.79 0.90 -0.77", "C 1.52 0.89 -0.78", "C -0.12 -0.06 -3.09", "Si -0.12 -1.96 -2.66", "Si -1.76 0.89 -2.65", "Si 1.52 0.88 -2.63"]}, "Bader_charges_and_volumes_in_HSE06": "V +1.59 e and 8.4 Å³; H -0.12 e and 3.7 Å³", "elastic_dipole_eV": {"HSE06": [13.3, 13.7, 4.2, 0.6, 1.0, -0.4], "DD-r²SCAN": [13.5, 14.1, 4.4, 0.4, 1.1, -0.3], "r²SCAN": [13.4, 13.8, 4.3, 0.5, 0.9, -0.3]}, "relaxation_volume_Å3": {"HSE06": 7.1, "DD-r²SCAN": 7.2, "r²SCAN": 7.4}, "relaxation_volume_with_the_Fermi_level_at_the_conduction_band_Å3": {"HSE06": 7.5, "DD-r²SCAN": 7.7, "r²SCAN": 7.7}, "slopes_of_the_formation_energy": {"meV_per_%_of_biaxial_strain": {"(0 0 1)": {"HSE06": -261, "DD-r²SCAN": -268, "r²SCAN": -264}}, "meV_per_%_of_strain_under_uniaxial_stress": {"[1 0 0], [1 1 0]": {"HSE06": -101, "DD-r²SCAN": -104, "r²SCAN": -103}, "[0 1 0]": {"HSE06": -108, "DD-r²SCAN": -111, "r²SCAN": -110}}}}, {"charge": 0, "net_spin_μB": 2, "structure_in_HSE06": {"point_group_within_0.04_Å": "m", "in_words": "One V has 1 H at 1.74 Å, 3 C at 1.97 to 1.99 Å and 3 Si at 2.73 to 2.75 Å, and lies 0.52 Å from a site of Si, which in the perfect crystal has 4 neighbours at a mean 1.88 Å. One H lies between the sites, with 1 C at 1.11 Å. The largest moments, in μB, are 1.70 on V.", "nearest_atoms_Å": ["V -0.30 -0.18 -0.80", "H 0.30 0.18 0.80", "C -0.21 -0.12 1.73", "C -0.27 -2.14 -0.97", "C -1.98 0.84 -0.97", "C 1.42 0.82 -0.95", "Si -0.26 -2.02 -2.81", "Si -1.88 0.78 -2.81", "Si 1.33 0.77 -2.79"]}, "Bader_charges_and_volumes_in_HSE06": "V +1.48 e and 9.1 Å³; H -0.06 e and 3.1 Å³", "elastic_dipole_eV": {"HSE06": [13.2, 13.7, 7.4, 1.5, 2.7, -0.4], "DD-r²SCAN": [13.6, 14.1, 7.8, 1.5, 2.6, -0.4], "r²SCAN": [13.0, 13.4, 7.4, 1.4, 2.4, -0.4]}, "relaxation_volume_Å3": {"HSE06": 7.9, "DD-r²SCAN": 8.1, "r²SCAN": 7.9}, "slopes_of_the_formation_energy": {"meV_per_%_of_biaxial_strain": {"(0 0 1)": {"HSE06": -254, "DD-r²SCAN": -264, "r²SCAN": -251}}, "meV_per_%_of_strain_under_uniaxial_stress": {"[1 0 0], [1 1 0]": {"HSE06": -97, "DD-r²SCAN": -102, "r²SCAN": -98}, "[0 1 0]": {"HSE06": -107, "DD-r²SCAN": -111, "r²SCAN": -106}}}}], "levels": [{"transition": "(+2/+1)", "above_the_valence_band_eV": {"HSE06": 0.66, "DD-r²SCAN": 0.78, "r²SCAN": 0.55}, "growth_of_its_distance_from_the_valence_band_meV_per_GPa": {"HSE06": 4, "DD-r²SCAN": 4, "r²SCAN": 2}, "growth_of_its_distance_from_the_conduction_band_meV_per_GPa": {"HSE06": -1, "DD-r²SCAN": -1, "r²SCAN": 0}}, {"transition": "(+1/0)", "above_the_valence_band_eV": {"HSE06": 1.26, "DD-r²SCAN": 1.35, "r²SCAN": 1.06}, "growth_of_its_distance_from_the_valence_band_meV_per_GPa": {"HSE06": 5, "DD-r²SCAN": 5, "r²SCAN": 4}, "growth_of_its_distance_from_the_conduction_band_meV_per_GPa": {"HSE06": -2, "DD-r²SCAN": -2, "r²SCAN": -1}}], "agreement_of_the_methods": "Each of the defect's volumes and slopes has 3 methods. Of the 14 that aren't close to zero, they agree on every sign, and their range is a median 5% of the largest size. They agree on the order of the charges' volumes.", "series_in_HSE06": {"hydrostatic_pressure": {"volume_change_%": [-1.5, 0.0, 1.5], "pressure_GPa": [3.6, 0.0, -3.38], "band_gap_eV": [3.153, 3.146, 3.138], "charge_+2": {"change_in_formation_energy_meV": [145, 0, -140], "the_same_at_the_conduction_band_meV": [159, 0, -157], "mean_distance_from_V_to_its_4_nearest_C_Å": [1.91, 1.918, 1.925], "mean_distance_from_H_to_its_1_nearest_C_Å": [1.084, 1.087, 1.089]}, "charge_+1": {"change_in_formation_energy_meV": [155, 0, -156], "the_same_at_the_conduction_band_meV": [162, 0, -164], "mean_distance_from_V_to_its_1_nearest_H_Å": [1.828, 1.846, 1.864], "mean_distance_from_H_to_its_1_nearest_C_Å": [1.094, 1.092, 1.09]}, "charge_0": {"change_in_formation_energy_meV": [171, 0, -171], "mean_distance_from_V_to_its_1_nearest_H_Å": [1.729, 1.74, 1.753], "mean_distance_from_H_to_its_1_nearest_C_Å": [1.109, 1.107, 1.105]}, "(+2/+1)_above_the_valence_band_eV": [0.675, 0.665, 0.649], "(+1/0)_above_the_valence_band_eV": [1.277, 1.261, 1.245]}, "biaxial_strain_on_(0 0 1)": {"strain_%": [-2.0, -1.0, 0.0, 1.0, 2.0], "stress_GPa": [-13.7, -6.58, 0.0, 6.06, 11.62], "volume_change_per_unit_strain": 1.8, "band_gap_eV": [2.986, 3.073, 3.146, 3.145, 3.042], "rise_of_the_valence_top_beyond_its_mean_slope_meV": [13, 3, 0, 64, 161], "charge_+2": {"change_in_formation_energy_meV": [551, 264, 0, -124, -173], "the_same_at_the_conduction_band_meV": [230, 118, 0, -126, -381], "mean_distance_from_V_to_its_4_nearest_C_Å": [1.897, 1.907, 1.918, 1.928, 1.938], "mean_distance_from_H_to_its_1_nearest_C_Å": [1.086, 1.086, 1.087, 1.087, 1.088]}, "charge_+1": {"change_in_formation_energy_meV": [553, 269, 0, -194, -346], "the_same_at_the_conduction_band_meV": [393, 196, 0, -195, -450], "mean_distance_from_V_to_its_1_nearest_H_Å": [1.854, 1.85, 1.846, 1.843, 1.839], "mean_distance_from_H_to_its_1_nearest_C_Å": [1.09, 1.091, 1.092, 1.093, 1.094]}, "charge_0": {"change_in_formation_energy_meV": [497, 253, 0, -253, -503], "mean_distance_from_V_to_its_1_nearest_H_Å": [1.708, 1.727, 1.74, 1.748, 1.753], "mean_distance_from_H_to_its_1_nearest_C_Å": [1.113, 1.109, 1.107, 1.106, 1.105]}, "(+2/+1)_above_the_valence_band_eV": [0.667, 0.669, 0.665, 0.595, 0.491], "(+1/0)_above_the_valence_band_eV": [1.205, 1.245, 1.261, 1.201, 1.104]}, "uniaxial_stress_along_[1 0 0]_unless_another_is_named": {"strain_%": [-1.0, 0.0, 1.0], "stress_GPa": [-5.12, 0.0, 4.87], "volume_change_per_unit_strain": 0.71, "band_gap_eV": [3.04, 3.146, 3.069], "rise_of_the_valence_top_beyond_its_mean_slope_meV": [55, 0, 50], "charge_+2": {"change_in_formation_energy_meV": [206, 0, -4], "the_same_at_the_conduction_band_meV": [-6, 0, -158], "mean_distance_from_V_to_its_4_nearest_C_Å": [1.914, 1.918, 1.922], "mean_distance_from_H_to_its_1_nearest_C_Å": [1.087, 1.087, 1.087]}, "charge_+1": {"direction": ["[1 0 0]", null, "[0 1 0]"], "change_in_formation_energy_meV": [152, 0, -61], "the_same_at_the_conduction_band_meV": [46, 0, -138], "mean_distance_from_V_to_its_1_nearest_H_Å": [1.848, 1.846, 1.846], "mean_distance_from_H_to_its_1_nearest_C_Å": [1.091, 1.092, 1.092]}, "charge_0": {"direction": ["[1 0 0]", null, "[0 1 0]"], "change_in_formation_energy_meV": [93, 0, -110], "mean_distance_from_V_to_its_1_nearest_H_Å": [1.735, 1.74, 1.745], "mean_distance_from_H_to_its_1_nearest_C_Å": [1.108, 1.107, 1.106]}, "(+2/+1)_above_the_valence_band_eV": [0.61, 0.665, 0.607], "(+1/0)_above_the_valence_band_eV": [1.202, 1.261, 1.211]}}, "run_times": ["HSE06 relaxation and search for lower states of the perfect supercell, in the DFT code (400 atoms): 40 s on one H200.", "HSE06 relaxation and search for lower states, in the DFT code, 3 runs (401 atoms): 53 to 86 s each on one H100.", "HSE06 relaxations and searches for lower states under strain of the perfect supercell, in the DFT code, 2 runs (400 atoms): 72 to 77 s each on one H200.", "HSE06 relaxations and searches for lower states under strain of the perfect supercell, in the DFT code, 2 runs (400 atoms): 73 to 140 s each on one H100.", "HSE06 relaxations and searches for lower states under strain, in the DFT code, 3 runs (401 atoms): 384 to 514 s each on one H100.", "DD-r²SCAN relaxation and search for lower states of the perfect supercell, in the DFT code (400 atoms): 55 s on one H200.", "DD-r²SCAN relaxation and search for lower states, in the DFT code, 3 runs (401 atoms): 76 to 164 s each on one H100.", "r²SCAN relaxation and search for lower states of the perfect supercell, in the DFT code (400 atoms): 135 s on 16 vCPUs (AMD EPYC).", "r²SCAN relaxation and search for lower states, in the DFT code, 3 runs (401 atoms): 539 to 625 s each on 16 vCPUs (AMD EPYC 9755, Intel Xeon Platinum 8488C)."]}